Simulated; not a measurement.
{"material": "Im-3m Nb(100) on Pnma Ba₃GeO(010)", "family": "metals on semiconductors and insulators", "design": {"substrate": "Ba3GeO", "film": "Nb", "fit": 1}, "method": "One abrupt interface between two stoichiometric slabs in vacuum, at 0 K, with the film strained to the substrate. Indices are on the axes of each space group's standard setting. Each crystal was relaxed beforehand in r²SCAN+rVV10 in VASP. The learned potential PET-MAD ranked its faces and endings, and with D3 chose the arrangement, and but for magnetic metals and some other magnets set the film's thinning and inner displacements and each slab's far face, which DFT holds as they are. r²SCAN+rVV10 in our DFT code (PAW, 480 eV, dipole correction) relaxed up to 6 Å on each side of the interface, and the same atoms of each slab alone, for up to three pairs of endings. The values are those of the pair with the highest work of separation less the cost of its two cuts, which is the potential's less what the bare slabs gain in DFT. Band edges are those of the unstrained bulk crystals in HSE06, plus any spin–orbit shift from r²SCAN in VASP, lined up by the atoms' potentials in each slab's middle, and followed to the interface along any field there.", "check_against_measurements": {"summary": "The barriers were compared with published measurements on 249 pairs, whatever face was measured and with a pair's two barriers related by its measured gap, and were 0.45 eV off for electrons and 0.53 for holes (root mean square), with the largest misses on wide gaps. Their differences between two substrates under one metal beat predicting none, though for electrons only narrowly without the gaps of over 5 eV, but those between two metals on one substrate didn't: they were 0.44 eV off against 0.38, though 70% of those measured at 0.2 eV or more had the right sign. The works were compared with those of 62 pairs, mostly from liquid drops on ceramics or glass and then raised by 28% (the median by which the solid metals' calculated surface energies exceed their liquids' measured surface tensions), and were 0.76 J/m² too high on average, most of all on nitrides, SiC and diamond, and their differences were worse than predicting none (1.04 against 0.54 J/m²). The dipole is unchecked. Where two metals' barriers were calculated to differ by 0.65 eV or more, the measured difference was typically a third of that, so a ranking of metals is the calculation's, and may not hold in real contacts. The 25 electron barriers that were calculated at 0.6 eV or less, with 1.5 eV or more for holes, were 0.5 eV too low on average. About a fifth of the library was added after this comparison: most of its magnets, ordered alloys and semimetals, every crystal of over 24 atoms, and those with Pr, Nd or a noble gas. Eleven electron barriers with those metals, seven of them Cr's, were then 0.77 eV off, or 0.43 without Cr on BN, which was 2.2 eV too low. Three more were stopped unfinished.", "properties": {"electron barrier": {"bar": "missed, with an error in a change of substrate of 0.63 eV, against a bar of 0.40 and 1.31 for predicting no change", "least_change_taken_as_resolved": "0.65 eV"}, "hole barrier": {"bar": "missed, with an error in a change of substrate of 0.80 eV, against a bar of 0.40 and 1.71 for predicting no change", "least_change_taken_as_resolved": "0.8 eV"}}, "failed": {"a barrier's change between two metals on one substrate": "an error of 0.44 eV, against a bar of 0.40 and 0.38 for predicting no change", "work of separation": "an error in a change of 1.04 J/m², against a bar of 0.45 and 0.54 for predicting no change"}}, "known_limit": "Against measurements of liquid metals on crystals with a gap, this method's works of separation did worse than predicting no change. They are those of ideal, clean faces, and can be many times the measured ones, above all on diamond, SiC and nitrides.", "warnings": ["Nothing tests how far the two crystals would react in time, or whether this interface could be grown. Other faces, endings or oxygen contents can give very different values."], "caution": "Some of these results are doubtful; see the notes after them.", "substrate": {"formula": "Ba3GeO", "space_group": "Pnma", "lattice_lengths_A": [7.586, 10.701, 7.507], "face": "(010)", "cells_in_the_ending": 1, "outer_planes_before_relaxing": "O, Ba₂ at 0.4 Å, Ba₂Ge₂ at 2.7 Å (the cut goes through a plane of O₂, and leaves it partly filled, with O)", "on_the_relaxed_bare_face": "each element's outermost atom lies at a depth of 0.0 Å for O, 0.1 Å for Ba and 2.3 Å for Ge", "hse06_gap_eV": 0.58, "r2scan_rvv10_gap_without_spin_orbit_coupling_eV": 0.47, "spin_orbit_coupling_included": true, "bare_ionisation_energy_eV": 1.96, "bare_electron_affinity_eV": 1.38}, "film": {"formula": "Nb", "space_group": "Im-3m", "lattice_lengths_A": [3.294, 3.294, 3.294], "face": "(100)", "cells_in_the_ending": 1, "outer_planes_before_relaxing": "Nb, Nb at 1.6 Å", "note": "The lattice lengths are the unstrained crystal's, and the bare levels the strained film's.", "bare_work_function_eV": 3.61}, "fit": "5 cells of Nb(100) on 1 of Ba₃GeO(010), with [012] along [001], in 57.0 Å² and 85 atoms; the film is strained by +3.0% and +1.9% in the plane and −2.6% along its normal", "values": {"electron_barrier_eV": 0.46, "hole_barrier_eV": 0.12, "work_of_separation_J_per_m2": 1.26, "shortest_distance_across_A": 1.93, "interface_dipole_eV": 1.78}, "standard_errors": {"electron_barrier_eV": 0.2, "hole_barrier_eV": 0.2, "interface_dipole_eV": 0.2}, "definitions": {"electron_barrier_eV": "The substrate's conduction edge less the Fermi level.", "hole_barrier_eV": "The Fermi level less the substrate's valence edge.", "work_of_separation_J_per_m2": "The energy to part the interface into two relaxed slabs, with the film still strained.", "shortest_distance_across_A": "The shortest distance between an atom of the substrate and one of the film.", "interface_dipole_eV": "How far joining raises the film's levels against the substrate's, from where a common vacuum level puts them.", "standard_errors": "Rough allowances for tied endings, a field in a slab, charge in r²SCAN's bands or a semimetal's gap on the k-mesh. They aren't statistical, and leave out the method's own error."}, "search": ["the learned potential PET-MAD, with D3's dispersion, relaxed 32 placings, and has a work of separation of 1.30 J/m² for this one", "Ba₃GeO ends, before relaxing and in one cell of its face, in O, Ba₂ at 0.4 Å, Ba₂Ge₂ at 2.7 Å (the cut goes through a plane of O₂, and leaves it partly filled, with O)"], "other_endings": [], "bonding": "shortest distance across 1.93 Å (Nb–O, the film's atom first); contacts within 1.17 times their covalent radii and 0.7 Å of both atoms' shortest: Nb–O 1.8 per nm² at 1.93 Å, Nb–Ba 7.0 per nm² at 3.29–3.57 Å", "structure": {"cell_A": [[7.507, 0.0, 0.0], [0.0, 7.586, 0.0], [0.0, 0.0, 51.2]], "symbols": "O Ba Ba Ba Ba Ge Ge Ba Ba O O Ba Ba Ba Ba Ge Ge Ba Ba O O Ba Ba Ba Ba Ge Ge Ba Ba O O Ba Ba Ba Ba Ge Ge Ba Ba O O Ba Ba Ba Ba Ge Ge Ba Ba O Nb Nb Nb Nb Nb Nb Nb Nb Nb Nb Nb Nb Nb Nb Nb Nb Nb Nb Nb Nb Nb Nb Nb Nb Nb Nb Nb Nb Nb Nb Nb Nb Nb Nb Nb", "substrate_atoms": 50, "positions_from_the_learned_potential_A": [[4.15, 3.68, 6.78], [5.69, 5.38, 6.95], [5.2, 1.67, 6.85], [0.66, 0.15, 9.1], [2.91, 3.92, 8.92], [7.21, 3.42, 9.08], [3.86, 7.31, 9.18], [5.33, 1.65, 11.34], [5.84, 5.4, 11.31], [0.06, 7.57, 11.67], [3.68, 3.78, 11.76], [2.14, 5.96, 12.16], [1.61, 2.16, 12.16], [6.97, 7.48, 14.43], [4.3, 3.69, 14.43], [0.07, 4.03, 14.43], [3.68, 0.24, 14.43], [1.61, 2.16, 16.7], [2.14, 5.96, 16.7], [3.75, 3.79, 17.1], [0.0, 0.0, 17.1], [5.9, 5.42, 17.51], [5.36, 1.63, 17.51], [0.54, 0.11, 19.78], [3.21, 3.9, 19.78], [7.44, 3.56, 19.78], [3.82, 7.35, 19.78], [5.36, 1.63, 22.05], [5.9, 5.42, 22.05], [0.0, 0.0, 22.46], [3.75, 3.79, 22.46], [2.14, 5.96, 22.86], [1.61, 2.16, 22.86], [6.97, 7.48, 25.13], [4.3, 3.69, 25.13], [0.07, 4.03, 25.13], [3.68, 0.24, 25.13], [1.61, 2.16, 27.4], [2.14, 5.96, 27.4], [3.7, 3.8, 27.78], [0.05, 7.58, 27.89], [5.85, 5.43, 28.22], [5.33, 1.66, 28.2], [0.72, 0.19, 30.54], [2.9, 4.03, 30.73], [7.28, 3.41, 30.35], [3.85, 7.27, 30.3], [5.21, 1.56, 32.54], [5.98, 5.37, 32.5], [4.06, 3.77, 32.98], [0.63, 5.57, 44.42], [2.89, 6.33, 43.01], [3.64, 4.05, 41.37], [2.89, 6.33, 39.75], [3.65, 4.01, 38.15], [2.86, 6.32, 36.59], [3.64, 4.03, 34.83], [2.13, 1.02, 44.42], [4.39, 1.78, 43.01], [5.14, 7.08, 41.37], [4.39, 1.78, 39.75], [5.16, 7.08, 38.15], [4.38, 1.77, 36.45], [4.96, 7.01, 35.21], [5.14, 7.09, 44.42], [7.39, 0.26, 43.01], [0.64, 5.57, 41.37], [7.39, 0.26, 39.75], [0.63, 5.58, 38.17], [7.4, 0.24, 36.44], [0.86, 5.48, 35.12], [6.64, 2.54, 44.42], [1.38, 3.29, 43.01], [2.14, 1.01, 41.37], [1.39, 3.29, 39.75], [2.12, 1.02, 38.17], [1.42, 3.26, 36.55], [2.11, 0.94, 35.07], [3.64, 4.06, 44.42], [5.89, 4.81, 43.01], [6.64, 2.53, 41.37], [5.89, 4.81, 39.75], [6.63, 2.52, 38.15], [5.92, 4.79, 36.46], [6.82, 2.6, 35.17]], "relaxed_positions_A": [[4.15, 3.68, 6.78], [5.69, 5.38, 6.95], [5.2, 1.67, 6.85], [0.66, 0.15, 9.1], [2.91, 3.92, 8.92], [7.21, 3.42, 9.08], [3.86, 7.31, 9.18], [5.33, 1.65, 11.34], [5.84, 5.4, 11.31], [0.06, 7.57, 11.67], [3.68, 3.78, 11.76], [2.14, 5.96, 12.16], [1.61, 2.16, 12.16], [6.97, 7.48, 14.43], [4.3, 3.69, 14.43], [0.07, 4.03, 14.43], [3.68, 0.24, 14.43], [1.61, 2.16, 16.7], [2.14, 5.96, 16.7], [3.75, 3.79, 17.1], [0.0, 0.0, 17.1], [5.9, 5.42, 17.51], [5.36, 1.63, 17.51], [0.54, 0.11, 19.78], [3.21, 3.9, 19.78], [7.44, 3.56, 19.78], [3.82, 7.35, 19.78], [5.36, 1.63, 22.05], [5.9, 5.42, 22.05], [0.0, 0.0, 22.46], [3.75, 3.79, 22.46], [2.14, 5.96, 22.86], [1.61, 2.16, 22.86], [6.97, 7.48, 25.13], [4.3, 3.69, 25.13], [0.07, 4.03, 25.13], [3.68, 0.24, 25.13], [1.61, 2.16, 27.4], [2.14, 5.96, 27.4], [3.69, 3.81, 27.81], [0.06, 7.6, 27.9], [5.84, 5.49, 28.19], [5.37, 1.71, 28.17], [0.72, 0.19, 30.53], [2.93, 4.02, 30.67], [7.27, 3.5, 30.35], [3.86, 7.34, 30.28], [5.23, 1.63, 32.52], [5.94, 5.45, 32.5], [4.03, 3.82, 33.0], [0.63, 5.52, 44.42], [2.88, 6.27, 43.01], [3.63, 3.99, 41.38], [2.88, 6.27, 39.76], [3.66, 3.97, 38.18], [2.86, 6.25, 36.65], [3.64, 4.02, 34.88], [2.13, 0.97, 44.42], [4.38, 1.72, 43.01], [5.13, 7.03, 41.38], [4.38, 1.72, 39.76], [5.16, 7.05, 38.17], [4.39, 1.75, 36.48], [4.92, 7.01, 35.24], [5.13, 7.03, 44.42], [7.38, 0.2, 43.01], [0.63, 5.51, 41.38], [7.38, 0.2, 39.76], [0.61, 5.53, 38.19], [7.4, 0.17, 36.47], [0.84, 5.43, 35.14], [6.63, 2.48, 44.42], [1.38, 3.24, 43.01], [2.13, 0.96, 41.38], [1.38, 3.24, 39.76], [2.13, 0.97, 38.21], [1.44, 3.23, 36.61], [2.11, 0.9, 35.15], [3.63, 4.0, 44.42], [5.88, 4.75, 43.01], [6.64, 2.48, 41.38], [5.88, 4.75, 39.76], [6.64, 2.48, 38.16], [5.9, 4.76, 36.51], [6.86, 2.55, 35.23]], "largest_force_eV_per_A": 0.033}, "notes_on_the_results": {"warnings": ["Ba₃GeO's bare levels, and so the dipole, are those of its partly filled plane, and may be far from a real surface's. So may the line-up, where the crystals hardly bond.", "The Fermi level has reached r²SCAN's own valence band, whose carriers hold it back, so the barriers are less sure. The edges are read just behind the relaxed atoms."]}, "run_times": ["structure search with the learned potential PET-MAD and D3 (85 atoms): 158 s on 16 vCPUs (Intel Xeon).", "r²SCAN+rVV10 potentials and edges of a bulk crystal in our DFT code (20 atoms): 20 s on 16 vCPUs (Intel Xeon).", "HSE06 band edges of a bulk crystal in our DFT code (20 atoms): 7 s on 60 vCPUs (AMD EPYC).", "r²SCAN+rVV10 relaxation of a slab in our DFT code, 3 runs (35 to 85 atoms): 33 to 194 s each on 16 vCPUs (AMD EPYC, Intel Xeon).", "r²SCAN+rVV10 single point of a slab in our DFT code, 2 runs (35 to 85 atoms): 53 to 232 s each on 16 vCPUs (Intel Xeon).", "r²SCAN+rVV10 single point of a slab in our DFT code (50 atoms): 228 s on 16 vCPUs (AMD EPYC)."]}